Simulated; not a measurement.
{"material": "amorphous Ge₂₂Si₁₆As₁₁S₄₃.₄Se₇.₇", "family": "chalcogenide glasses", "design": {"Ge": 22, "As": 11, "Sb": 0, "Si": 16, "Ga": 0, "chalcogens": {"S": 85, "Se": 15}}, "nominal_atomic_percent": {"Ge": 22, "Si": 16, "As": 11, "S": 43.35, "Se": 7.65}, "method": "One small cell of this glass, which a learned potential quenched from the melt. r²SCAN-D3 in the DFT code relaxed the atoms without spin, in a cell whose volume the potential had set, and HSE06 was run on the result. A gap lies between a cell's highest filled and lowest empty levels at Γ. The gap without tail states leaves about four orbitals per hundred atoms out of each band. The formation energy is from the elements' crystals, with no correction. The quench is many orders of magnitude faster than any real melt's, and the glass has no hydrogen or pores, so a deposited film may be denser or lighter. This composition may crystallise or unmix when it is really melted. In tests r²SCAN-D3 lowered the potential's resting cells by 20 to 75 meV/atom, so the potential's structures are approximate.", "check_against_measurements": "None of these values has been checked against measurements.", "atoms_in_the_cell": {"As": 10, "Ge": 18, "S": 35, "Se": 6, "Si": 13}, "shows_crystalline_order": false, "formation_energy_ev_per_atom": -0.322, "r2scan_gap_ev": 0.603, "r2scan_gap_without_tail_states_ev": 1.952, "hse06_gap_ev": 0.792, "hse06_gap_without_tail_states_ev": 2.405, "relaxation": {"converged": true, "steps": 17, "energy_change_ev": -1.551, "largest_force_left_ev_per_angstrom": 0.028}, "structure_from_the_learned_potential": {"cubic_cell_side_angstrom": 13.136, "positions_angstrom": {"As": [[10.375, 11.944, 8.693], [8.817, 9.218, 7.089], [12.067, 9.131, 4.714], [0.514, 5.856, 4.362], [11.767, 8.777, 2.288], [10.027, 1.183, 8.332], [9.12, 6.656, 10.149], [10.225, 8.604, 9.055], [12.96, 4.765, 2.281], [10.565, 5.015, 9.09]], "Ge": [[0.586, 12.744, 6.528], [1.424, 9.583, 4.917], [11.258, 6.423, 1.752], [3.577, 11.742, 11.634], [8.105, 11.121, 8.454], [3.328, 2.18, 4.142], [6.788, 1.5, 3.482], [9.111, 6.938, 4.867], [9.93, 12.467, 4.567], [11.615, 6.849, 5.509], [1.169, 6.049, 0.673], [11.817, 1.275, 6.631], [8.349, 5.429, 7.854], [0.913, 8.451, 1.357], [11.666, 6.904, 7.995], [0.877, 3.725, 5.504], [10.549, 6.733, 12.466], [10.587, 10.826, 6.355]], "S": [[3.404, 5.49, 9.75], [6.493, 12.455, 7.656], [0.562, 10.985, 8.015], [11.872, 8.566, 11.784], [8.296, 11.54, 0.622], [5.021, 0.248, 10.779], [3.295, 5.398, 0.248], [8.581, 7.75, 0.162], [3.046, 3.478, 6.399], [3.808, 10.637, 9.239], [8.787, 8.875, 3.518], [11.163, 0.019, 12.747], [8.932, 1.713, 1.957], [0.565, 7.329, 8.873], [3.515, 4.393, 3.27], [0.972, 2.088, 4.033], [1.614, 12.713, 10.846], [5.974, 7.619, 8.217], [12.641, 3.337, 7.164], [0.179, 5.467, 11.807], [5.876, 8.951, 5.275], [10.593, 3.502, 12.796], [10.976, 11.98, 2.624], [7.094, 4.393, 0.273], [5.644, 7.053, 11.487], [2.418, 8.88, 2.914], [8.225, 1.635, 11.608], [5.704, 10.063, 2.123], [6.122, 6.779, 2.381], [7.568, 12.351, 4.188], [3.257, 6.859, 6.075], [6.012, 5.244, 5.51], [7.088, 10.588, 10.343], [11.532, 1.77, 9.942], [10.619, 1.476, 4.748]], "Se": [[2.275, 8.437, 11.703], [5.518, 0.437, 1.726], [2.587, 0.547, 7.477], [6.76, 4.214, 9.304], [1.08, 11.947, 4.346], [9.373, 5.302, 2.86]], "Si": [[5.467, 6.034, 9.612], [0.32, 7.4, 10.988], [10.361, 1.671, 11.681], [8.607, 2.914, 0.137], [6.869, 11.824, 2.182], [5.605, 11.855, 9.494], [7.861, 6.145, 1.306], [5.359, 7.126, 6.239], [9.778, 12.954, 1.209], [6.722, 8.602, 3.314], [3.905, 5.024, 5.214], [2.151, 12.02, 8.948], [3.591, 6.532, 11.623]]}}, "structure_relaxed_by_dft": {"cubic_cell_side_angstrom": 13.136, "positions_angstrom": {"As": [[10.452, 11.875, 8.582], [8.884, 9.127, 6.958], [12.225, 9.211, 4.705], [0.381, 5.962, 4.287], [11.692, 8.782, 2.254], [10.212, 1.205, 8.46], [8.985, 6.911, 9.972], [10.31, 8.736, 8.943], [12.873, 4.635, 2.282], [10.426, 5.033, 9.109]], "Ge": [[0.744, 12.787, 6.599], [1.677, 9.594, 4.934], [11.253, 6.39, 1.625], [3.713, 11.593, 11.74], [8.125, 11.115, 8.257], [3.189, 1.744, 4.621], [6.91, 1.711, 3.334], [8.897, 7.073, 5.026], [9.89, 12.425, 4.627], [11.496, 6.984, 5.466], [1.198, 5.949, 0.787], [11.897, 1.286, 6.71], [8.299, 5.632, 7.905], [0.823, 8.304, 1.587], [11.599, 6.869, 7.972], [0.829, 3.822, 5.448], [10.341, 6.736, 12.282], [10.673, 10.714, 6.27]], "S": [[3.299, 5.161, 9.993], [6.47, 12.513, 7.571], [0.61, 10.981, 7.98], [11.783, 8.533, 11.687], [8.373, 11.684, 0.652], [4.962, 0.306, 10.736], [3.36, 5.488, 0.423], [8.515, 7.83, 0.187], [2.961, 3.581, 6.41], [3.854, 10.653, 9.343], [8.779, 9.001, 3.542], [11.297, 0.021, 12.845], [9.083, 1.843, 1.96], [0.532, 7.199, 8.85], [3.978, 3.585, 3.211], [0.872, 2.021, 4.171], [1.527, 12.255, 11.163], [5.262, 7.566, 8.1], [12.552, 3.404, 7.104], [0.245, 5.442, 11.899], [5.854, 8.899, 5.25], [10.732, 3.557, 12.787], [11.108, 12.216, 2.763], [7.181, 4.42, 0.265], [5.534, 7.088, 11.342], [2.397, 9.287, 2.687], [8.405, 1.654, 11.61], [5.727, 10.15, 2.079], [6.104, 6.807, 2.413], [7.584, 12.553, 4.102], [3.323, 6.702, 5.101], [6.076, 5.11, 5.599], [7.133, 10.637, 10.213], [11.787, 1.641, 10.054], [10.242, 1.439, 5.16]], "Se": [[2.214, 8.384, 11.649], [5.485, 0.522, 1.745], [2.433, 0.713, 7.944], [6.685, 4.25, 9.19], [1.325, 12.02, 4.47], [9.412, 5.398, 2.834]], "Si": [[5.243, 5.935, 9.532], [0.264, 7.36, 10.96], [10.555, 1.679, 11.737], [8.744, 2.998, 0.1], [6.873, 11.919, 2.129], [5.629, 11.965, 9.447], [7.856, 6.226, 1.343], [5.213, 7.016, 6.044], [9.883, 13.037, 1.276], [6.724, 8.677, 3.293], [4.077, 4.727, 4.94], [2.078, 11.975, 9.175], [3.528, 6.465, 11.668]]}}, "run_times": ["a learned potential's quench at 0.5 K/ps in LAMMPS, 4 melts to a run, 4 runs (399 to 401 atoms): 6,349 to 7,077 s each on 4 vCPUs (AMD EPYC).", "a learned potential's quench of 6 small cells in LAMMPS (78 atoms): 237 s on 4 vCPUs (AMD EPYC).", "r²SCAN-D3 relaxation, 6 runs (78 to 83 atoms): 43 to 391 s each on 16 vCPUs (AMD EPYC, Intel Xeon).", "r²SCAN-D3 single point, 6 runs (78 to 83 atoms): 9 to 33 s each on 16 vCPUs (AMD EPYC, Intel Xeon).", "HSE06 single point, 6 runs (78 to 83 atoms): 19 to 66 s each on 16 vCPUs (AMD EPYC, Intel Xeon)."]}